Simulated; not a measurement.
{"series": "Ordered monolayers: R–PO(OH)₂ → RPO₃H* + H*; bare AlN(10-10); 2.16 molecules per nm²", "what_changes": "the tail", "about": "These values are gathered from the members' own records, and the series may have further members that aren't given here. A pair of members is compared in the methods that have both. The methods disagree on it if two put it in opposite orders, each by more than any stated margin, and it's otherwise too close to tell if one is within that margin. Signs are counted likewise. A percentage is null where the mean size is within the margin. Agreement between methods doesn't show that they're right.", "quantities": [{"quantity": "the energy of the equation, per molecule, in eV", "methods_and_checks": ["Plane-wave PAW DFT in VASP 6.6.1, at 0 K with no vibrations. rev-vdW-DF2 relaxed the structures, and r²SCAN+rVV10, optB88-vdW and BEEF-vdW are single points on those. These calculations missed our marks against measured monolayers, as their changes of work function are off by 69 to 87%, mostly too negative, and their energies are unchecked. A second, harder search of 55 random layers found a packing over 0.1 eV lower for 3 of them, by up to 0.3 eV (16%). It moved their changes of work function, which depend strongly on the packing, by about 0.14 eV (12%) on average, and by up to 1.6 eV."], "members": [{"member": "R = 1H,1H,2H,2H-perfluorohexyl", "note": "Protons moved as it relaxed. In each cell the molecules have given 2 to the face, where by the equation they give 1. The values are of the relaxed structure.", "rev-vdW-DF2": -7.0, "r²SCAN+rVV10": -7.53, "optB88-vdW": -7.42, "BEEF-vdW": -6.74}, {"member": "R = 1H,1H,2H,2H-perfluorodecyl", "note": "Protons moved as it relaxed. In each cell the molecules have given 2 to the face, where by the equation they give 1. The values are of the relaxed structure.", "rev-vdW-DF2": -7.17, "r²SCAN+rVV10": -7.79, "optB88-vdW": -7.8, "BEEF-vdW": -6.98}], "agreement": {"margin": 0.1, "all methods": {"on_each_member's_sign": {"agree": 2, "disagree": 0}, "on_each_pair's_order": {"agree": 1, "disagree": 0}}, "r²SCAN+rVV10 against rev-vdW-DF2": {"on_each_member's_sign": {"agree": 2, "disagree": 0}, "on_each_pair's_order": {"agree": 1, "disagree": 0}, "mean_difference": -0.575, "mean_absolute_difference_as_percent_of_the_mean_size": 8.1, "mean_absolute_difference_in_changes_between_members_as_percent_of_their_mean_size": 52.9}, "optB88-vdW against rev-vdW-DF2": {"on_each_member's_sign": {"agree": 2, "disagree": 0}, "on_each_pair's_order": {"agree": 1, "disagree": 0}, "mean_difference": -0.525, "mean_absolute_difference_as_percent_of_the_mean_size": 7.4, "mean_absolute_difference_in_changes_between_members_as_percent_of_their_mean_size": 123.5}, "BEEF-vdW against rev-vdW-DF2": {"on_each_member's_sign": {"agree": 2, "disagree": 0}, "on_each_pair's_order": {"agree": 1, "disagree": 0}, "mean_difference": 0.225, "mean_absolute_difference_as_percent_of_the_mean_size": 3.2, "mean_absolute_difference_in_changes_between_members_as_percent_of_their_mean_size": 41.2}}}, {"quantity": "the change of work function, in eV", "methods_and_checks": ["Plane-wave PAW DFT in VASP 6.6.1, at 0 K with no vibrations. rev-vdW-DF2 relaxed the structures, and r²SCAN+rVV10, optB88-vdW and BEEF-vdW are single points on those. These calculations missed our marks against measured monolayers, as their changes of work function are off by 69 to 87%, mostly too negative, and their energies are unchecked. A second, harder search of 55 random layers found a packing over 0.1 eV lower for 3 of them, by up to 0.3 eV (16%). It moved their changes of work function, which depend strongly on the packing, by about 0.14 eV (12%) on average, and by up to 1.6 eV."], "members": [{"member": "R = 1H,1H,2H,2H-perfluorohexyl", "note": "Protons moved as it relaxed. In each cell the molecules have given 2 to the face, where by the equation they give 1. The values are of the relaxed structure.", "rev-vdW-DF2": 1.27, "r²SCAN+rVV10": 1.36, "optB88-vdW": 1.29, "BEEF-vdW": 1.41}, {"member": "R = 1H,1H,2H,2H-perfluorodecyl", "note": "Protons moved as it relaxed. In each cell the molecules have given 2 to the face, where by the equation they give 1. The values are of the relaxed structure.", "rev-vdW-DF2": 1.35, "r²SCAN+rVV10": 1.45, "optB88-vdW": 1.37, "BEEF-vdW": 1.5}], "agreement": {"margin": 0.3, "all methods": {"on_each_member's_sign": {"agree": 2, "disagree": 0}, "on_each_pair's_order": {"agree": 0, "disagree": 0, "too_close_to_tell": 1}}, "r²SCAN+rVV10 against rev-vdW-DF2": {"on_each_member's_sign": {"agree": 2, "disagree": 0}, "on_each_pair's_order": {"agree": 0, "disagree": 0, "too_close_to_tell": 1}, "mean_difference": 0.095, "mean_absolute_difference_as_percent_of_the_mean_size": 7.3, "mean_absolute_difference_in_changes_between_members_as_percent_of_their_mean_size": null}, "optB88-vdW against rev-vdW-DF2": {"on_each_member's_sign": {"agree": 2, "disagree": 0}, "on_each_pair's_order": {"agree": 0, "disagree": 0, "too_close_to_tell": 1}, "mean_difference": 0.02, "mean_absolute_difference_as_percent_of_the_mean_size": 1.5, "mean_absolute_difference_in_changes_between_members_as_percent_of_their_mean_size": null}, "BEEF-vdW against rev-vdW-DF2": {"on_each_member's_sign": {"agree": 2, "disagree": 0}, "on_each_pair's_order": {"agree": 0, "disagree": 0, "too_close_to_tell": 1}, "mean_difference": 0.145, "mean_absolute_difference_as_percent_of_the_mean_size": 11.1, "mean_absolute_difference_in_changes_between_members_as_percent_of_their_mean_size": null}}}]}